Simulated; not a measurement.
{"title": "Ordered monolayers of R–COOH (R = 12,12,12-trifluorododecyl) on bare wurtzite ZnO(10-10)", "method": "Plane-wave PAW DFT in VASP 6.6.1, at 0 K with no vibrations. rev-vdW-DF2 relaxed the structures, and r²SCAN+rVV10, optB88-vdW and BEEF-vdW are single points on those. The three vdW-DFs use VASP's recommended PAW datasets at 500 eV, and r²SCAN+rVV10 harder ones at 600 eV. The single points have real-space projectors, a dipole correction and on a metal a finer mesh of k-points than the relaxations. Smearing is Gaussian, of 0.15 eV on a metal and otherwise 0.03, and energies are extrapolated to none. At each density, rigid molecules with extended chains were packed from random starts, the learned potential PET-MAD-S with D3 relaxed and varied the best of those, and DFT relaxed the lowest few. The free molecule is the lowest of up to four conformers, with its chain extended. A second search on the potential began from the lowest arrangements of the heads and their protons that it had found with ethyl tails.", "known_errors": "This kind of calculation missed our marks against measured monolayers, each of which was compared at its measured density, or else at the one with the lowest energy per molecule. For 33 layers the change of work function was off by 0.5 to 0.6 eV (69 to 87%, by the functional), mostly too negative, which is about as poor as guessing one value. Only 8 of those were measured from a clean face, and there rev-vdW-DF2 was off by 0.4 eV (56%). The tilts of 22 were off by 23° (109%), mostly too large. The thicknesses of 13 were off by 18%, and the densities of 18 by 19%, both mostly too small. The energies are unchecked. A second, harder search of 55 random layers found a packing over 0.1 eV lower for 3 of them, by up to 0.3 eV (16%). It moved their changes of work function, which depend strongly on the packing, by about 0.14 eV (12%) on average, and by up to 1.6 eV. Finer k-points moved 16 layers' energies by at most 0.02 eV (0.3% on average). The layer is a perfect crystal with at most three molecules in its cell, on a flat face. So small a cell can space the heads unevenly, which overstates a layer's crowding. A real layer has disordered chains, domains and pinholes, and may rebuild the face, as thiolates do on Cu, Ag and Au by binding adatoms. The search started from the stated form of the head, with acidic protons free to move, so another form may be lower. No barrier to forming the layer, or to its falling apart, was calculated. The energies leave out the entropy that a gas loses on binding, and any solvent, so they don't by themselves say which density forms. ", "face": {"name": "bare wurtzite ZnO(10-10)", "made": "The slab was cut from the bulk crystal, with 4 bilayers, of which the lowest 2 are held. Its back is bare and relaxed. It keeps the lattice constants of r²SCAN+rVV10, and was relaxed again in each layer's own cell."}, "molecule": {"formula": "C₁₃H₂₃F₃O₂", "smiles": "OC(=O)CCCCCCCCCCCC(F)(F)F", "R": "12,12,12-trifluorododecyl"}, "equation": "R–COOH → RCOO* + H*", "notation": "* marks what is on the face, and a negative energy is downhill from the clean face and the gas. The H* is on one of the face's anions. A tilt is from the face's normal, and the thickness runs from the clean face's highest atom to each molecule's highest, both other than H, and is averaged over the cell's molecules. The change of work function is that of the vacuum level over the face, against that under the slab. It leaves out band bending.", "layers": [{"molecules_per_nm²": 3.98, "area_per_molecule_Å²": 25.1, "molecules_in_the_cell": 2, "k_points": "2×3", "energy_of_the_equation_per_molecule_eV": {"rev-vdW-DF2": -2.99, "r²SCAN+rVV10": -3.24, "optB88-vdW": -3.55, "BEEF-vdW": -2.67}, "energy_per_area_in_rev-vdW-DF2_eV_per_nm²": -11.9, "change_of_work_function_eV": {"rev-vdW-DF2": 0.63, "r²SCAN+rVV10": 0.7, "optB88-vdW": 0.64, "BEEF-vdW": 0.76}, "tilt_of_each_tail_degrees": [43, 45], "thickness_Å": 14.4, "gauche_bonds_within_the_cell's_tails": 0, "each_molecule's_bonds_to_the_face_Å": ["O–Zn 2.00", "O–Zn 2.00, O–Zn 2.05"], "packings_relaxed_with_the_potential": 480, "DFT's_other_packings_above_it_eV_per_molecule": [0.0, 0.02]}, {"molecules_per_nm²": 2.98, "area_per_molecule_Å²": 33.5, "molecules_in_the_cell": 1, "k_points": "3×3", "energy_of_the_equation_per_molecule_eV": {"rev-vdW-DF2": -3.25, "r²SCAN+rVV10": -3.46, "optB88-vdW": -3.78, "BEEF-vdW": -3.06}, "energy_per_area_in_rev-vdW-DF2_eV_per_nm²": -9.7, "change_of_work_function_eV": {"rev-vdW-DF2": -0.17, "r²SCAN+rVV10": -0.11, "optB88-vdW": -0.16, "BEEF-vdW": -0.06}, "tilt_of_each_tail_degrees": [55], "thickness_Å": 12.1, "gauche_bonds_within_the_cell's_tails": 0, "each_molecule's_bonds_to_the_face_Å": ["O–Zn 1.98, O–Zn 2.05"], "packings_relaxed_with_the_potential": 239, "DFT's_other_packings_above_it_eV_per_molecule": [0.03, 0.07]}, {"molecules_per_nm²": 2.39, "area_per_molecule_Å²": 41.9, "molecules_in_the_cell": 2, "k_points": "1×3", "energy_of_the_equation_per_molecule_eV": {"rev-vdW-DF2": -3.18, "r²SCAN+rVV10": -3.42, "optB88-vdW": -3.71, "BEEF-vdW": -3.03}, "energy_per_area_in_rev-vdW-DF2_eV_per_nm²": -7.6, "change_of_work_function_eV": {"rev-vdW-DF2": -0.68, "r²SCAN+rVV10": -0.63, "optB88-vdW": -0.67, "BEEF-vdW": -0.6}, "tilt_of_each_tail_degrees": [64, 63], "thickness_Å": 10.3, "gauche_bonds_within_the_cell's_tails": 0, "each_molecule's_bonds_to_the_face_Å": ["O–Zn 1.99, O–Zn 2.02", "O–Zn 1.98, O–Zn 2.05"], "packings_relaxed_with_the_potential": 480, "DFT's_other_packings_above_it_eV_per_molecule": [0.03, 0.04]}], "between_the_densities": {"molecules_per_nm²_with_the_lowest_energy_per_molecule": {"rev-vdW-DF2": 2.98, "r²SCAN+rVV10": 2.98, "optB88-vdW": 2.98, "BEEF-vdW": 2.98}, "one_density_is_within_0.05_eV_of_the_lowest_in_every_method": true, "energy_of_each_added_molecule_eV": {"from 2.39 to 2.98 per nm²": {"rev-vdW-DF2": -3.5, "r²SCAN+rVV10": -3.7, "optB88-vdW": -4.1, "BEEF-vdW": -3.2}, "from 2.98 to 3.98 per nm²": {"rev-vdW-DF2": -2.2, "r²SCAN+rVV10": -2.6, "optB88-vdW": -2.8, "BEEF-vdW": -1.5}}, "note": "An added molecule's energy is a small difference between two layers, which magnifies their errors several times."}, "structure_of_one_layer": {"molecules_per_nm²": 3.98, "cell_Å": [[9.677, 0.0, 0.0], [0.0, 5.196, 0.0], [0.0, 0.0, 48.0]], "atoms_Å": ["Zn 1.61 0.16 1.34 held", "O 1.61 1.97 1.00 held", "Zn 3.22 2.58 1.82 held", "O 3.22 4.54 1.96 held", "Zn -0.00 5.18 3.88 held", "O 0.00 1.94 3.77 held", "Zn 1.62 2.56 4.68 held", "O 1.61 4.53 4.76 held", "Zn 1.63 5.16 6.65", "O 1.63 1.95 6.60", "Zn -0.01 2.54 7.55", "O -0.01 4.53 7.56", "Zn 3.11 5.18 9.51", "O 9.62 1.92 9.41", "Zn 1.55 2.62 10.38", "O 1.58 4.53 10.42", "Zn 4.83 0.16 1.34 held", "O 4.84 1.97 1.00 held", "Zn 6.45 2.58 1.82 held", "O 6.45 4.54 1.96 held", "Zn 3.22 5.18 3.88 held", "O 3.23 1.94 3.77 held", "Zn 4.84 2.56 4.68 held", "O 4.84 4.53 4.76 held", "Zn 4.84 5.16 6.65", "O 4.85 1.95 6.61", "Zn 3.23 2.56 7.60", "O 3.24 4.55 7.62", "Zn 6.46 5.15 9.47", "O 3.23 1.97 9.51", "Zn 4.83 2.49 10.53", "O 4.82 4.50 10.45", "Zn 8.06 0.16 1.34 held", "O 8.06 1.97 1.00 held", "Zn 9.68 2.58 1.82 held", "O 9.67 4.54 1.96 held", "Zn 6.45 5.18 3.88 held", "O 6.45 1.94 3.77 held", "Zn 8.07 2.56 4.68 held", "O 8.06 4.53 4.76 held", "Zn 8.05 5.16 6.64", "O 8.04 1.94 6.58", "Zn 6.46 2.52 7.62", "O 6.45 4.52 7.63", "Zn 0.07 5.15 9.43", "O 6.49 1.92 9.55", "Zn 8.09 2.42 10.64", "O 8.07 4.42 10.43", "O 4.89 1.40 12.20", "C 5.90 1.84 12.91", "O 6.56 2.85 12.56", "C 6.24 1.01 14.13", "C 7.29 1.61 15.06", "C 6.75 2.63 16.06", "C 7.87 3.26 16.89", "C 7.39 4.21 17.99", "C 8.54 4.86 18.75", "C 8.09 5.82 19.85", "C 9.25 6.48 20.60", "C 8.78 7.42 21.70", "C 9.94 8.09 22.45", "C 9.46 9.01 23.57", "C 10.58 9.62 24.36", "F 11.46 10.33 23.56", "F 11.34 8.68 25.01", "F 10.13 10.49 25.31", "H 5.30 0.78 14.67", "H 6.59 0.03 13.73", "H 8.07 2.09 14.44", "H 7.79 0.80 15.62", "H 6.19 3.42 15.53", "H 6.02 2.13 16.73", "H 8.47 2.45 17.35", "H 8.56 3.80 16.21", "H 6.74 3.66 18.69", "H 6.75 5.00 17.54", "H 9.19 5.40 18.04", "H 9.18 4.07 19.19", "H 7.45 5.27 20.57", "H 7.44 6.60 19.41", "H 9.88 7.03 19.87", "H 9.90 5.69 21.03", "H 8.16 6.86 22.43", "H 8.12 8.20 21.27", "H 10.55 8.67 21.73", "H 10.60 7.31 22.87", "H 8.82 8.46 24.28", "H 8.85 9.84 23.17", "O -0.89 1.16 12.09", "C 0.31 1.14 12.57", "O 1.20 1.99 12.25", "C 0.67 0.04 13.53", "C 1.86 0.39 14.43", "C 1.49 1.43 15.48", "C 2.69 2.03 16.22", "C 2.26 3.00 17.32", "C 3.42 3.73 18.00", "C 2.96 4.70 19.09", "C 4.10 5.45 19.77", "C 3.62 6.40 20.86", "C 4.76 7.13 21.57", "C 4.25 8.02 22.70", "C 5.35 8.69 23.48", "F 6.20 9.41 22.66", "F 6.15 7.78 24.14", "F 4.89 9.56 24.41", "H -0.22 -0.25 14.11", "H 0.92 -0.83 12.88", "H 2.68 0.76 13.79", "H 2.23 -0.53 14.92", "H 0.93 2.26 15.00", "H 0.79 0.98 16.22", "H 3.32 1.23 16.65", "H 3.33 2.56 15.49", "H 1.68 2.45 18.09", "H 1.56 3.75 16.91", "H 4.01 4.28 17.23", "H 4.13 2.99 18.44", "H 2.38 4.14 19.85", "H 2.25 5.42 18.65", "H 4.68 6.02 19.00", "H 4.82 4.73 20.20", "H 3.03 5.84 21.60", "H 2.93 7.15 20.42", "H 5.33 7.73 20.85", "H 5.46 6.38 21.99", "H 3.65 7.45 23.43", "H 3.60 8.83 22.31", "H 8.19 4.90 11.30", "H 4.83 4.96 11.34"]}, "run_times": ["rev-vdW-DF2 relaxation of a molecule in VASP, with the learned potential PET-MAD-S choosing the steps, 2 runs (41 atoms): 472 to 849 s each on 32 vCPUs (AMD EPYC).", "single points of a molecule in VASP, in rev-vdW-DF2, optB88-vdW, BEEF-vdW (41 atoms): 527 s on 32 vCPUs (AMD EPYC).", "single points of a molecule in VASP, in r²SCAN+rVV10 (41 atoms): 388 s on 32 vCPUs (Intel Xeon).", "search over packings with the learned potential PET-MAD-S and D3, 12 runs (70 to 162 atoms): 571 to 2,785 s each on 32 vCPUs (AMD EPYC, Intel Xeon).", "rev-vdW-DF2 relaxation in VASP, with the learned potential PET-MAD-S choosing the steps, 12 runs (73 to 162 atoms): 435 to 2,748 s each on 32 vCPUs (AMD EPYC, Intel Xeon).", "rev-vdW-DF2 relaxation in VASP, with the learned potential PET-MAD-S choosing the steps, 6 runs (32 to 48 atoms): 388 to 769 s each on 16 vCPUs (AMD EPYC, Intel Xeon).", "single points in VASP, in rev-vdW-DF2, optB88-vdW, BEEF-vdW, 4 runs (73 to 162 atoms): 628 to 3,720 s each on 32 vCPUs (AMD EPYC, Intel Xeon).", "single points in VASP, in r²SCAN+rVV10, 6 runs (32 to 162 atoms): 829 to 3,416 s each on 32 vCPUs (AMD EPYC, Intel Xeon).", "single points in VASP, in rev-vdW-DF2, with spin, 3 runs (73 to 162 atoms): 482 to 1,692 s each on 32 vCPUs (AMD EPYC, Intel Xeon).", "single points in VASP, in rev-vdW-DF2, optB88-vdW, BEEF-vdW, 2 runs (32 to 48 atoms): 1,390 to 1,500 s each on 16 vCPUs (AMD EPYC).", "search over packings with the learned potential PET-MAD-S and D3, 6 runs (43 to 73 atoms): 172 to 406 s each on 16 vCPUs (AMD EPYC, Intel Xeon)."]}